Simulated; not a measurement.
{"material": "P-4m2 AlInP₂(100) [zincblende (110)] on Pnma SrV₂O₆(001)", "family": "junctions of semiconductors and insulators", "design": {"substrate": "SrV2O6", "film": "AlInP2", "fit": 1}, "method": "One abrupt interface between two stoichiometric slabs in vacuum, at 0 K, with the film strained to the substrate. Indices are on the axes of each space group's standard setting. Each crystal was relaxed beforehand in r²SCAN+rVV10 in VASP. The learned potential PET-MAD ranked its faces and endings, and with D3 chose the arrangement, and but for magnetic metals and some other magnets set the film's thinning and inner displacements and each slab's far face, which DFT holds as they are. r²SCAN+rVV10 in our DFT code (PAW, 480 eV, dipole correction) relaxed up to 6 Å on each side of the interface, and the same atoms of each slab alone, for up to three pairs of endings. The values are those of the pair with the highest work of separation less the cost of its two cuts, which is the potential's less what the bare slabs gain in DFT. Band edges are those of the unstrained bulk crystals in HSE06, plus any spin–orbit shift from r²SCAN in VASP, lined up by the atoms' potentials in each slab's middle, and followed to the interface along any field there.", "check_against_measurements": {"summary": "The valence offsets were compared with published measurements on 103 pairs, whatever face was measured, and the conduction offsets on 40, many of them derived from measured gaps. They were 0.91 and 0.93 eV off (root mean square). Half of the valence offsets were within 0.38 eV, but 19 missed by over 1 eV, and the worst by 3.9 eV. Sorted afterwards, those with a face that is said to be made neutral by a partly filled plane, or with a warning of a field, did no better than predicting no change, and those with a gap of over 6 eV were about 1.2 eV off. The work and the dipole are unchecked. About a fifth of the library was added after this comparison: most of its magnets, ordered alloys and semimetals, every crystal of over 24 atoms, and those with Pr, Nd or a noble gas.", "properties": {"valence offset": {"bar": "missed, with a mean error in a change of 0.92 eV, against a bar of 0.35 and 1.76 for predicting no change", "least_change_taken_as_resolved": "0.95 eV"}, "conduction offset": {"bar": "missed, with a mean error in a change of 0.70 eV, against a bar of 0.35 and 1.42 for predicting no change", "least_change_taken_as_resolved": "0.95 eV"}}}, "warnings": ["Under this face, AlInP₂'s ordered cell has planes with unlike shares of In and Al, where a random alloy's are alike. So its bare levels and the values belong to this ordering and ending, and needn't be the alloy's.", "Only those faces of SrV₂O₆ that have small cells were tried, so it may have one of lower energy.", "AlInP₂ is a small ordered cell, which stands for a crystal whose mixed atoms are usually disordered. Its gap and band edges may differ from a random one's by a few tenths of an eV.", "Nothing tests how far the two crystals would react in time, or whether this interface could be grown. Other faces, endings or oxygen contents can give very different values."], "caution": "Some of these results are doubtful; see the notes after them.", "substrate": {"formula": "SrV2O6", "space_group": "Pnma", "lattice_lengths_A": [9.663, 3.646, 12.536], "face": "(001)", "cells_in_the_ending": 1, "outer_planes_before_relaxing": "O, VO₂ at 0.7 Å, SrVO at 1.2 Å, O at 2.4 Å", "on_the_relaxed_bare_face": "each element's outermost atom lies at a depth of 0.0 Å for O, 0.7 Å for V and 1.2 Å for Sr", "hse06_gap_eV": 4.21, "r2scan_rvv10_gap_without_spin_orbit_coupling_eV": 2.97, "spin_orbit_coupling_included": true, "bare_ionisation_energy_eV": 8.21, "bare_electron_affinity_eV": 4.0}, "film": {"formula": "AlInP2", "space_group": "P-4m2", "lattice_lengths_A": [4.0, 4.0, 5.688], "face": "(100)", "cells_in_the_ending": 1, "outer_planes_before_relaxing": "AlP, InP at 2.0 Å", "on_the_relaxed_bare_face": "each element's outermost atom lies at a depth of 0.0 Å for P, 0.7 Å for Al and 2.1 Å for In", "note": "The lattice lengths are the unstrained crystal's, and the bare levels the strained film's.", "hse06_gap_eV": 2.19, "r2scan_rvv10_gap_without_spin_orbit_coupling_eV": 1.84, "spin_orbit_coupling_included": true, "bare_ionisation_energy_eV": 5.99, "bare_electron_affinity_eV": 3.8}, "fit": "3 cells of AlInP₂(100) on 2 of SrV₂O₆(001), with [011] along [010], in 70.5 Å² and 168 atoms; the film is strained by +4.9% and −1.6% in the plane and −1.0% along its normal", "values": {"valence_offset_eV": 2.82, "conduction_offset_eV": 0.8, "work_of_separation_J_per_m2": 0.97, "shortest_distance_across_A": 1.76, "interface_dipole_eV": 0.6, "alignment": "staggered (type II), with the lower conduction edge in SrV₂O₆ and the higher valence edge in AlInP₂"}, "standard_errors": {}, "definitions": {"valence_offset_eV": "The film's valence edge less the substrate's.", "conduction_offset_eV": "The film's conduction edge less the substrate's.", "work_of_separation_J_per_m2": "The energy to part the interface into two relaxed slabs, with the film still strained.", "shortest_distance_across_A": "The shortest distance between an atom of the substrate and one of the film.", "interface_dipole_eV": "How far joining raises the film's levels against the substrate's, from where a common vacuum level puts them."}, "search": ["the learned potential PET-MAD, with D3's dispersion, relaxed 32 placings of 2 pairs of endings, and has a work of separation of 0.96 J/m² for this one", "SrV₂O₆ ends, before relaxing and in one cell of its face, in O, VO₂ at 0.7 Å, SrVO at 1.2 Å, O at 2.4 Å", "AlInP₂ ends, before relaxing and in one cell of its face, in AlP, InP at 2.0 Å", "AlInP₂'s indices are on its ordered cell's axes, and its (100) is the (110) face of its parent zincblende"], "other_endings": ["in the same DFT with AlInP₂ ending in InP, AlP at 2.0 Å, which ranks 0.56 J/m² behind: valence offset +2.32 eV, conduction offset +0.30 eV, dipole −0.04 eV and work of separation 0.41 J/m², with a bare ionisation energy of 5.85 eV for AlInP₂ and P–O nearest across (its joined cell's furthest atom, of O, moved 0.53 Å)"], "bonding": "shortest distance across 1.76 Å (Al–O, the film's atom first); contacts within 1.17 times their covalent radii and 0.7 Å of both atoms' shortest: Al–O 4.3 per nm² at 1.76–1.90 Å, P–V 2.8 per nm² at 2.31–2.69 Å, P–Sr 1.4 per nm² at 3.10 Å", "structure": {"cell_A": [[7.292, 0.0, 0.0], [0.0, 9.663, 0.0], [0.0, 0.0, 51.2]], "symbols": "O O V O O Sr V O O O O V Sr O O V O O O O V O O Sr V O O O O V Sr O O V O O O O V O O Sr V O O O O V Sr O O V O O O O V O O Sr V O O O O V Sr O O V O O O O V O O Sr V O O O O V Sr O O V O O O O V O O Sr V O O O O V Sr O O V O O In P Al P In P Al P In P Al P In P Al P In P Al P In P Al P In P Al P In P Al P In P Al P In P Al P In P Al P In P Al P In P Al P In P Al P In P Al P", "substrate_atoms": 108, "positions_from_the_learned_potential_A": [[0.91, 5.76, 6.79], [2.73, 7.85, 7.19], [0.91, 7.25, 7.5], [0.91, 9.38, 7.52], [2.74, 1.72, 7.55], [0.91, 3.5, 7.98], [2.74, 0.06, 7.94], [0.91, 6.96, 9.09], [2.74, 4.53, 9.44], [2.74, 9.49, 9.57], [0.91, 2.12, 9.99], [2.73, 4.86, 11.06], [0.91, 8.42, 11.09], [2.74, 6.51, 11.3], [0.91, 4.52, 11.53], [0.91, 2.48, 11.56], [2.74, 2.96, 11.84], [0.91, 1.0, 12.37], [2.73, 8.67, 12.92], [0.91, 6.71, 13.47], [2.73, 7.19, 13.76], [2.73, 5.14, 13.76], [0.91, 3.15, 13.97], [2.73, 1.27, 14.16], [0.91, 4.8, 14.23], [2.73, 7.56, 15.33], [0.91, 0.26, 15.71], [0.91, 5.1, 15.85], [2.73, 2.73, 16.22], [0.91, 9.63, 17.33], [2.73, 6.1, 17.39], [0.91, 7.98, 17.58], [2.73, 0.31, 17.8], [2.73, 2.36, 17.8], [0.91, 1.88, 18.09], [2.73, 3.83, 18.63], [0.91, 5.83, 19.19], [2.74, 7.8, 19.68], [0.92, 7.32, 19.97], [0.92, 9.39, 19.97], [2.72, 1.73, 20.32], [0.9, 3.63, 20.54], [2.74, 0.07, 20.43], [0.93, 6.98, 21.55], [3.01, 4.48, 22.18], [2.74, 9.38, 22.04], [0.43, 2.24, 22.78], [2.77, 5.01, 23.74], [0.96, 8.52, 23.54], [2.7, 6.67, 23.76], [0.94, 4.64, 23.79], [0.69, 2.73, 24.29], [2.53, 2.74, 24.43], [0.42, 1.29, 25.23], [4.56, 5.76, 6.79], [6.38, 7.85, 7.19], [4.56, 7.25, 7.5], [4.56, 9.38, 7.52], [6.38, 1.72, 7.55], [4.56, 3.5, 7.98], [6.39, 0.06, 7.94], [4.56, 6.96, 9.09], [6.38, 4.53, 9.44], [6.38, 9.49, 9.57], [4.56, 2.12, 9.99], [6.38, 4.86, 11.06], [4.56, 8.42, 11.09], [6.38, 6.51, 11.3], [4.56, 4.52, 11.53], [4.56, 2.48, 11.56], [6.38, 2.96, 11.84], [4.56, 1.0, 12.37], [6.38, 8.67, 12.92], [4.56, 6.71, 13.47], [6.38, 7.19, 13.76], [6.38, 5.14, 13.76], [4.56, 3.15, 13.97], [6.38, 1.27, 14.16], [4.56, 4.8, 14.23], [6.38, 7.56, 15.33], [4.56, 0.26, 15.71], [4.56, 5.1, 15.85], [6.38, 2.73, 16.22], [4.56, 9.63, 17.33], [6.38, 6.1, 17.39], [4.56, 7.98, 17.58], [6.38, 0.31, 17.8], [6.38, 2.36, 17.8], [4.56, 1.88, 18.09], [6.38, 3.83, 18.63], [4.56, 5.83, 19.19], [6.38, 7.8, 19.68], [4.56, 7.32, 19.95], [4.56, 9.4, 19.99], [6.38, 1.72, 20.3], [4.55, 3.56, 20.39], [6.39, 0.05, 20.43], [4.55, 6.94, 21.52], [6.15, 4.52, 22.07], [6.43, 9.34, 22.03], [4.75, 1.18, 23.64], [6.36, 5.02, 23.64], [4.62, 8.29, 23.47], [6.45, 6.66, 23.74], [4.57, 4.79, 24.45], [3.59, 1.32, 24.76], [6.55, 3.67, 25.1], [2.92, 9.45, 24.96], [3.09, 0.7, 43.84], [0.81, 1.52, 44.41], [7.11, 0.86, 42.36], [4.82, 1.72, 42.33], [3.44, 0.92, 40.3], [0.93, 1.6, 40.34], [7.12, 0.89, 38.35], [4.83, 1.75, 38.35], [3.46, 0.92, 36.38], [0.96, 1.61, 36.37], [7.12, 0.89, 34.39], [4.83, 1.75, 34.4], [3.46, 0.92, 32.42], [0.96, 1.61, 32.41], [7.1, 0.86, 30.48], [4.84, 1.75, 30.47], [3.37, 0.95, 28.54], [0.94, 1.65, 28.57], [7.07, 0.71, 26.75], [4.84, 1.7, 26.67], [5.52, 7.14, 43.84], [3.24, 7.96, 44.41], [2.25, 7.31, 42.36], [7.25, 8.16, 42.33], [5.87, 7.36, 40.3], [3.37, 8.04, 40.34], [2.26, 7.33, 38.35], [7.26, 8.19, 38.35], [5.89, 7.36, 36.38], [3.39, 8.05, 36.37], [2.26, 7.33, 34.39], [7.26, 8.19, 34.4], [5.89, 7.36, 32.42], [3.39, 8.05, 32.41], [2.25, 7.3, 30.47], [7.24, 8.15, 30.43], [5.87, 7.27, 28.43], [3.42, 8.1, 28.57], [2.02, 7.16, 26.95], [7.21, 8.08, 26.47], [0.66, 3.92, 43.84], [5.67, 4.74, 44.41], [4.68, 4.09, 42.36], [2.39, 4.94, 42.33], [1.01, 4.14, 40.3], [5.8, 4.82, 40.34], [4.69, 4.11, 38.35], [2.4, 4.97, 38.35], [1.03, 4.14, 36.38], [5.82, 4.83, 36.37], [4.69, 4.11, 34.39], [2.4, 4.97, 34.4], [1.03, 4.14, 32.42], [5.82, 4.83, 32.41], [4.72, 4.12, 30.35], [2.4, 4.93, 30.41], [1.05, 4.18, 28.32], [5.84, 4.77, 28.31], [5.0, 4.03, 26.08], [2.61, 4.99, 26.5]], "relaxed_positions_A": [[0.91, 5.76, 6.79], [2.73, 7.85, 7.19], [0.91, 7.25, 7.5], [0.91, 9.38, 7.52], [2.74, 1.72, 7.55], [0.91, 3.5, 7.98], [2.74, 0.06, 7.94], [0.91, 6.96, 9.09], [2.74, 4.53, 9.44], [2.74, 9.49, 9.57], [0.91, 2.12, 9.99], [2.73, 4.86, 11.06], [0.91, 8.42, 11.09], [2.74, 6.51, 11.3], [0.91, 4.52, 11.53], [0.91, 2.48, 11.56], [2.74, 2.96, 11.84], [0.91, 1.0, 12.37], [2.73, 8.67, 12.92], [0.91, 6.71, 13.47], [2.73, 7.19, 13.76], [2.73, 5.14, 13.76], [0.91, 3.15, 13.97], [2.73, 1.27, 14.16], [0.91, 4.8, 14.23], [2.73, 7.56, 15.33], [0.91, 0.26, 15.71], [0.91, 5.1, 15.85], [2.73, 2.73, 16.22], [0.91, 9.63, 17.33], [2.73, 6.1, 17.39], [0.91, 7.98, 17.58], [2.73, 0.31, 17.8], [2.73, 2.36, 17.8], [0.91, 1.88, 18.09], [2.73, 3.83, 18.63], [0.91, 5.83, 19.19], [2.74, 7.79, 19.68], [0.92, 7.32, 19.98], [0.92, 9.38, 19.96], [2.71, 1.73, 20.29], [0.92, 3.69, 20.67], [2.74, 0.06, 20.42], [0.93, 6.97, 21.55], [3.02, 4.41, 22.19], [2.75, 9.4, 22.02], [0.43, 2.21, 22.76], [2.74, 5.05, 23.73], [0.95, 8.57, 23.55], [2.67, 6.7, 23.7], [0.93, 4.63, 23.71], [0.68, 2.7, 24.28], [2.5, 2.7, 24.46], [0.37, 1.25, 25.18], [4.56, 5.76, 6.79], [6.38, 7.85, 7.19], [4.56, 7.25, 7.5], [4.56, 9.38, 7.52], [6.38, 1.72, 7.55], [4.56, 3.5, 7.98], [6.39, 0.06, 7.94], [4.56, 6.96, 9.09], [6.38, 4.53, 9.44], [6.38, 9.49, 9.57], [4.56, 2.12, 9.99], [6.38, 4.86, 11.06], [4.56, 8.42, 11.09], [6.38, 6.51, 11.3], [4.56, 4.52, 11.53], [4.56, 2.48, 11.56], [6.38, 2.96, 11.84], [4.56, 1.0, 12.37], [6.38, 8.67, 12.92], [4.56, 6.71, 13.47], [6.38, 7.19, 13.76], [6.38, 5.14, 13.76], [4.56, 3.15, 13.97], [6.38, 1.27, 14.16], [4.56, 4.8, 14.23], [6.38, 7.56, 15.33], [4.56, 0.26, 15.71], [4.56, 5.1, 15.85], [6.38, 2.73, 16.22], [4.56, 9.63, 17.33], [6.38, 6.1, 17.39], [4.56, 7.98, 17.58], [6.38, 0.31, 17.8], [6.38, 2.36, 17.8], [4.56, 1.88, 18.09], [6.38, 3.83, 18.63], [4.56, 5.83, 19.19], [6.38, 7.78, 19.68], [4.56, 7.32, 19.97], [4.56, 9.39, 19.97], [6.38, 1.71, 20.27], [4.55, 3.56, 20.43], [6.39, 0.05, 20.43], [4.54, 6.96, 21.53], [6.14, 4.52, 22.05], [6.4, 9.36, 22.02], [4.71, 1.15, 23.64], [6.36, 5.02, 23.62], [4.62, 8.26, 23.55], [6.49, 6.66, 23.69], [4.59, 4.84, 24.42], [3.57, 1.29, 24.78], [6.56, 3.68, 25.07], [2.91, 9.41, 24.98], [3.1, 0.7, 43.82], [0.82, 1.52, 44.4], [7.12, 0.86, 42.35], [4.83, 1.72, 42.32], [3.45, 0.91, 40.29], [0.95, 1.6, 40.33], [7.13, 0.89, 38.34], [4.84, 1.74, 38.34], [3.47, 0.91, 36.36], [0.97, 1.6, 36.36], [7.13, 0.89, 34.38], [4.84, 1.74, 34.38], [3.47, 0.91, 32.4], [0.97, 1.6, 32.4], [7.11, 0.87, 30.46], [4.84, 1.75, 30.45], [3.37, 0.95, 28.56], [0.94, 1.66, 28.53], [7.06, 0.7, 26.74], [4.84, 1.72, 26.66], [5.53, 7.14, 43.82], [3.25, 7.96, 44.4], [2.26, 7.3, 42.35], [7.26, 8.16, 42.32], [5.88, 7.36, 40.29], [3.38, 8.04, 40.33], [2.27, 7.33, 38.34], [7.27, 8.19, 38.34], [5.9, 7.36, 36.36], [3.4, 8.04, 36.36], [2.27, 7.33, 34.38], [7.27, 8.19, 34.38], [5.9, 7.36, 32.4], [3.4, 8.04, 32.4], [2.26, 7.3, 30.46], [7.26, 8.15, 30.41], [5.88, 7.26, 28.44], [3.43, 8.1, 28.54], [2.03, 7.22, 26.9], [7.18, 8.06, 26.42], [0.67, 3.92, 43.82], [5.68, 4.74, 44.4], [4.69, 4.08, 42.35], [2.4, 4.94, 42.32], [1.02, 4.14, 40.29], [5.81, 4.82, 40.33], [4.7, 4.11, 38.34], [2.41, 4.96, 38.34], [1.04, 4.14, 36.36], [5.83, 4.82, 36.36], [4.7, 4.11, 34.38], [2.41, 4.96, 34.38], [1.04, 4.14, 32.4], [5.83, 4.82, 32.4], [4.73, 4.12, 30.35], [2.41, 4.93, 30.37], [1.07, 4.19, 28.29], [5.85, 4.76, 28.29], [4.98, 4.07, 26.07], [2.62, 5.02, 26.41]], "largest_force_eV_per_A": 0.056}, "notes_on_the_results": {"warnings": ["The joined cell has rearranged, moving an atom of O in SrV₂O₆ by 2.1 Å, and another search could end elsewhere."]}, "run_times": ["structure search with the learned potential PET-MAD and D3 (168 atoms): 438 s on 16 vCPUs (AMD EPYC).", "r²SCAN+rVV10 potentials and edges of a bulk crystal in our DFT code, 2 runs (4 to 36 atoms): 5 to 26 s each on 16 vCPUs (AMD EPYC, Intel Xeon).", "HSE06 band edges of a bulk crystal in our DFT code (36 atoms): 17 s on 60 vCPUs (AMD EPYC).", "HSE06 band edges of a bulk crystal in our DFT code (4 atoms): 7 s on 16 vCPUs (AMD EPYC).", "r²SCAN+rVV10 relaxation of a slab in our DFT code, 5 runs (60 to 168 atoms): 21 to 2,280 s each on 16 vCPUs (Intel Xeon).", "r²SCAN+rVV10 single point of a slab in our DFT code, 5 runs (60 to 168 atoms): 44 to 203 s each on 16 vCPUs (Intel Xeon)."]}